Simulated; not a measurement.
{"series": "Adsorption of fluorinating gases on W(110), with half a layer of O in threefold hollows (2×1)", "what_changes": "the gas", "about": "These values are gathered from the members' own records, and the series may have further members that aren't given here. A pair of members is compared in the methods that have both. The methods disagree on it if two put it in opposite orders, each by more than any stated margin, and it's otherwise too close to tell if one is within that margin. Signs are counted likewise. A percentage is null where the mean size is within the margin. Agreement between methods doesn't show that they're right.", "quantities": [{"quantity": "adsorption energy, in eV", "methods_and_checks": ["Plane-wave PAW DFT, with one adsorbate in a periodic slab's cell. A learned potential proposed the poses, r²SCAN+rVV10 relaxed the best, and the other functionals took its lowest structure, which they relaxed again on metals and left as it was elsewhere, so another form may be lower in them. Each value is for the lowest structure found in which the adsorbate stays whole, counted from the clean slab and the free adsorbate, and is negative for binding. A member that reacted in every start, or in effect in its lowest structure, is missing. Reactions weren't searched for and no barrier was calculated, so a member with no remark on a lower product may be only metastable too. Members can also differ in their cell, as each one's coverage shows, and unlike surfaces in their slab's thickness and in how fully they're ended."], "members": [{"member": "HF", "note": "0.9 per nm²; F bonded to the surface's W at 2.41 Å, hydrogen-bonded; its class is unchecked against measurements", "r²SCAN+rVV10": -0.43, "rev-vdW-DF2": -0.32, "vdW-DF2": -0.31, "RPBE": -0.14}, {"member": "NF3", "note": "0.9 per nm²; N partly bonded to the surface's W at 2.83 Å; the search also met a lower product of a reaction, at -10.64 eV in r²SCAN+rVV10; its class is unchecked against measurements", "r²SCAN+rVV10": -0.29, "rev-vdW-DF2": -0.19, "vdW-DF2": -0.19}, {"member": "SF6", "note": "0.9 per nm²; no bond to the surface; the search also met a lower product of a reaction, at -3.87 eV in r²SCAN+rVV10; its class is unchecked against measurements", "r²SCAN+rVV10": -0.32, "rev-vdW-DF2": -0.22}], "agreement": {"margin": 0.05, "all methods": {"on_each_member's_sign": {"agree": 3, "disagree": 0}, "on_each_pair's_order": {"agree": 2, "disagree": 0, "too_close_to_tell": 1}}, "rev-vdW-DF2 against r²SCAN+rVV10": {"on_each_member's_sign": {"agree": 3, "disagree": 0}, "on_each_pair's_order": {"agree": 2, "disagree": 0, "too_close_to_tell": 1}, "mean_difference": 0.103, "mean_absolute_difference_as_percent_of_the_mean_size": 29.8, "mean_absolute_difference_in_changes_between_members_as_percent_of_their_mean_size": 7.1}, "vdW-DF2 against r²SCAN+rVV10": {"on_each_member's_sign": {"agree": 2, "disagree": 0}, "on_each_pair's_order": {"agree": 1, "disagree": 0}, "mean_difference": 0.11, "mean_absolute_difference_as_percent_of_the_mean_size": 30.6, "mean_absolute_difference_in_changes_between_members_as_percent_of_their_mean_size": 14.3}}}]}